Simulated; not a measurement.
{"formula": "La3ZnAlSe7", "space_group": "P6_3", "property": "Bader charges", "method": {"name": "r²SCAN+rVV10, with Bader's analysis of the density", "program": "our DFT code", "known_error": "In our tests on over 100 crystals, our DFT code's and VASP's mean charges of an element differed by 0.01 e in the median, and by about 0.3 e at most, in perchlorates, where our DFT code's match a calculation with all the electrons."}, "notes": ["Sites are numbered by element in the order of the structure's list, and are given only where an element's atoms differ by 0.05 e or more.", "A Bader charge is not an oxidation state: in a salt it's usually smaller, and in an alloy it also counts how the atoms share the space.", "Our own script averages the atoms' charges, and gives any maximum of the density on a bond between two like atoms of a non-metal or metalloid to those atoms.", "The remaining notes are on the crystal's structure and ground state.", "The gap in r²SCAN+rVV10 is typically 20 to 30% too narrow, by our tests."], "structure": {"cell": {"a": 10.617, "c": 6.369}, "sites": [["La", "6c", 0.1443, 0.3745, 0], ["Zn", "2a", 0, 0, 0.0654], ["Al", "2b", "1/3", "2/3", 0.4145], ["Se", "2b", "1/3", "2/3", 0.7841], ["Se", "6c", 0.0959, 0.5754, 0.27], ["Se", "6c", 0.0995, 0.2544, 0.5329]], "relaxed_in": "r²SCAN+rVV10", "starting_structure": "a guess, made by putting other elements into another crystal's structure, and relaxing or resizing it with learned potentials"}, "values": {"mean_charges_e": {"La": 1.88, "Zn": 0.64, "Al": 2.24, "Se": -1.22}, "charges_of_unlike_sites_e": {"Se1": -1.35, "Se2": -1.32, "Se3": -1.07}, "mean_basin_volumes_Å3": {"La": 21.7, "Zn": 14.6, "Al": 5.8, "Se": 32.2}}, "ground_state": {"method": "r²SCAN+rVV10", "program": "our DFT code", "energy_above_hull_meV_per_atom": 1, "magnetic_order": "none"}, "run_times": {"this_property": ["Our DFT code, r²SCAN+rVV10 single point with Bader charges (24 atoms, 96 k-points): 38 s on 16 vCPUs (AMD EPYC)."]}}